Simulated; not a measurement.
{"series": "Wet etching by OH⁻, with 3 further water molecules: Si–H, with SiH₃ or OSiH₃ on the centre", "what_changes": "the number of OSiH₃ groups on the centre", "about": "These values are gathered from the members' own records, and the series may have further members that aren't given here. A pair of members is compared in the methods that have both. The methods disagree on it if two put it in opposite orders, each by more than any stated margin, and it's otherwise too close to tell if one is within that margin. Signs are counted likewise. A percentage is null where the mean size is within the margin. Agreement between methods doesn't show that they're right.", "quantities": [{"quantity": "the free-energy barrier at 25 °C, in kJ/mol, as the largest rise from the separate reactants, their complex or an intermediate", "methods_and_checks": ["Each cluster is a free molecule, whose name gives the bond that breaks after a dash, or as atoms 1 and 2 of its SMILES, and one step's rate isn't a film's etch rate. The functionals' values are def2-TZVPD single points by PySCF 2.15.1, in SMD water unless another continuum is named, on B3LYP-D4's structures, which a learned potential proposed, and with B3LYP-D4's vibrations. Any CCSD(T) is Psi4 1.11's DLPNO, with MP2's correction to the basis limit and ωB97M-V's solvation. The separate reactants are the cluster alone, and the etchant with its waters, each at 1 mol/L but for water, which is pure. Every method's barrier is along the path whose top is the lowest found by ωB97M-V, though it may start from a minimum beside that path, and every method's highest free energy is on that same path, which needn't be the lowest by the other methods. These calculations missed their check against measurements. ωB97M-V's barriers are 13 kJ/mol (17%) off on average for molecules in water, and order 49 of 53 clearly different pairs rightly, but its differences are about as far off as the measured ones are large. Against films' etch rates it's 27 kJ/mol (30%) off for Si, Ge and their compounds, and 44 (54%) too low for metals' oxides. It orders only 24 of 35 clear pairs of films rightly, and wrongly makes nitride faster than silica in dilute HF, and Ge slower than Si in H₂O₂.", "Water's own path also runs in such a bath, so a barrier above water's doesn't mean that this etchant slows the step."], "members": [{"member": "Si(SiH₃)₃–H", "note": "Associative.", "ωB97M-V": 76.6, "PBE0-D3(BJ)": 70.6, "r²SCAN-D4": 64.7, "LC-ωPBE-D3(BJ)": 79.0, "CCSD(T)": 88.3, "ωB97M-V in C-PCM": 76.8}, {"member": "Si(OSiH₃)(SiH₃)₂–H", "note": "Associative. Its record lists a doubt.", "ωB97M-V": 36.5, "PBE0-D3(BJ)": 36.9, "r²SCAN-D4": 35.3, "LC-ωPBE-D3(BJ)": 44.3, "CCSD(T)": 48.2, "ωB97M-V in C-PCM": 43.1}, {"member": "Si(OSiH₃)₂(SiH₃)–H", "note": "Associative.", "ωB97M-V": 37.0, "PBE0-D3(BJ)": 41.6, "r²SCAN-D4": 34.3, "LC-ωPBE-D3(BJ)": 43.1, "ωB97M-V in C-PCM": 42.7}], "agreement": {"margin": 4.0, "all methods": {"on_each_member's_sign": {"agree": 3, "disagree": 0}, "on_each_pair's_order": {"agree": 2, "disagree": 0, "too_close_to_tell": 1}}, "PBE0-D3(BJ) against ωB97M-V": {"on_each_member's_sign": {"agree": 3, "disagree": 0}, "on_each_pair's_order": {"agree": 2, "disagree": 0, "too_close_to_tell": 1}, "mean_difference": -0.333, "mean_absolute_difference_as_percent_of_the_mean_size": 7.3, "mean_absolute_difference_in_changes_between_members_as_percent_of_their_mean_size": 26.4}, "r²SCAN-D4 against ωB97M-V": {"on_each_member's_sign": {"agree": 3, "disagree": 0}, "on_each_pair's_order": {"agree": 2, "disagree": 0, "too_close_to_tell": 1}, "mean_difference": -5.27, "mean_absolute_difference_as_percent_of_the_mean_size": 10.5, "mean_absolute_difference_in_changes_between_members_as_percent_of_their_mean_size": 26.7}, "LC-ωPBE-D3(BJ) against ωB97M-V": {"on_each_member's_sign": {"agree": 3, "disagree": 0}, "on_each_pair's_order": {"agree": 2, "disagree": 0, "too_close_to_tell": 1}, "mean_difference": 5.43, "mean_absolute_difference_as_percent_of_the_mean_size": 10.9, "mean_absolute_difference_in_changes_between_members_as_percent_of_their_mean_size": 13.5}, "ωB97M-V in C-PCM against ωB97M-V": {"on_each_member's_sign": {"agree": 3, "disagree": 0}, "on_each_pair's_order": {"agree": 2, "disagree": 0, "too_close_to_tell": 1}, "mean_difference": 4.17, "mean_absolute_difference_as_percent_of_the_mean_size": 8.3, "mean_absolute_difference_in_changes_between_members_as_percent_of_their_mean_size": 16.0}, "CCSD(T) against ωB97M-V": {"on_each_member's_sign": {"agree": 2, "disagree": 0}, "on_each_pair's_order": {"agree": 1, "disagree": 0}, "mean_difference": 11.7, "mean_absolute_difference_as_percent_of_the_mean_size": 20.7, "mean_absolute_difference_in_changes_between_members_as_percent_of_their_mean_size": 0.0}}}, {"quantity": "the path's highest free energy above the separate reactants at 25 °C, in kJ/mol", "methods_and_checks": ["Each cluster is a free molecule, whose name gives the bond that breaks after a dash, or as atoms 1 and 2 of its SMILES, and one step's rate isn't a film's etch rate. The functionals' values are def2-TZVPD single points by PySCF 2.15.1, in SMD water unless another continuum is named, on B3LYP-D4's structures, which a learned potential proposed, and with B3LYP-D4's vibrations. Any CCSD(T) is Psi4 1.11's DLPNO, with MP2's correction to the basis limit and ωB97M-V's solvation. The separate reactants are the cluster alone, and the etchant with its waters, each at 1 mol/L but for water, which is pure. Every method's barrier is along the path whose top is the lowest found by ωB97M-V, though it may start from a minimum beside that path, and every method's highest free energy is on that same path, which needn't be the lowest by the other methods. These calculations missed their check against measurements. ωB97M-V's barriers are 13 kJ/mol (17%) off on average for molecules in water, and order 49 of 53 clearly different pairs rightly, but its differences are about as far off as the measured ones are large. Against films' etch rates it's 27 kJ/mol (30%) off for Si, Ge and their compounds, and 44 (54%) too low for metals' oxides. It orders only 24 of 35 clear pairs of films rightly, and wrongly makes nitride faster than silica in dilute HF, and Ge slower than Si in H₂O₂.", "Water's own path also runs in such a bath, so a barrier above water's doesn't mean that this etchant slows the step."], "members": [{"member": "Si(SiH₃)₃–H", "ωB97M-V": 76.6, "PBE0-D3(BJ)": 70.6, "r²SCAN-D4": 64.7, "LC-ωPBE-D3(BJ)": 79.0, "CCSD(T)": 88.3, "ωB97M-V in C-PCM": 76.8}, {"member": "Si(OSiH₃)(SiH₃)₂–H", "ωB97M-V": 36.5, "PBE0-D3(BJ)": 36.9, "r²SCAN-D4": 35.3, "LC-ωPBE-D3(BJ)": 44.3, "CCSD(T)": 48.2, "ωB97M-V in C-PCM": 43.1}, {"member": "Si(OSiH₃)₂(SiH₃)–H", "ωB97M-V": 37.0, "PBE0-D3(BJ)": 41.6, "r²SCAN-D4": 34.3, "LC-ωPBE-D3(BJ)": 43.1, "ωB97M-V in C-PCM": 42.7}], "agreement": {"margin": 4.0, "all methods": {"on_each_member's_sign": {"agree": 3, "disagree": 0}, "on_each_pair's_order": {"agree": 2, "disagree": 0, "too_close_to_tell": 1}}, "PBE0-D3(BJ) against ωB97M-V": {"on_each_member's_sign": {"agree": 3, "disagree": 0}, "on_each_pair's_order": {"agree": 2, "disagree": 0, "too_close_to_tell": 1}, "mean_difference": -0.333, "mean_absolute_difference_as_percent_of_the_mean_size": 7.3, "mean_absolute_difference_in_changes_between_members_as_percent_of_their_mean_size": 26.4}, "r²SCAN-D4 against ωB97M-V": {"on_each_member's_sign": {"agree": 3, "disagree": 0}, "on_each_pair's_order": {"agree": 2, "disagree": 0, "too_close_to_tell": 1}, "mean_difference": -5.27, "mean_absolute_difference_as_percent_of_the_mean_size": 10.5, "mean_absolute_difference_in_changes_between_members_as_percent_of_their_mean_size": 26.7}, "LC-ωPBE-D3(BJ) against ωB97M-V": {"on_each_member's_sign": {"agree": 3, "disagree": 0}, "on_each_pair's_order": {"agree": 2, "disagree": 0, "too_close_to_tell": 1}, "mean_difference": 5.43, "mean_absolute_difference_as_percent_of_the_mean_size": 10.9, "mean_absolute_difference_in_changes_between_members_as_percent_of_their_mean_size": 13.5}, "ωB97M-V in C-PCM against ωB97M-V": {"on_each_member's_sign": {"agree": 3, "disagree": 0}, "on_each_pair's_order": {"agree": 2, "disagree": 0, "too_close_to_tell": 1}, "mean_difference": 4.17, "mean_absolute_difference_as_percent_of_the_mean_size": 8.3, "mean_absolute_difference_in_changes_between_members_as_percent_of_their_mean_size": 16.0}, "CCSD(T) against ωB97M-V": {"on_each_member's_sign": {"agree": 2, "disagree": 0}, "on_each_pair's_order": {"agree": 1, "disagree": 0}, "mean_difference": 11.7, "mean_absolute_difference_as_percent_of_the_mean_size": 20.7, "mean_absolute_difference_in_changes_between_members_as_percent_of_their_mean_size": 0.0}}}]}